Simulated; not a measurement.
{"formula": "Ba4MgIr3O12", "space_group": "R-3m", "property": "magnetic ordering temperature, exchange couplings and magnons", "method": {"name": "r²SCAN linear response, with a classical Monte Carlo", "program": "The DFT code and UppASD 6.0.2"}, "notes": ["These values belong to the calculated collinear order, which may well not be the real one, and another order would have others.", "The spins are turned slightly, with all the electrons free to relax, and the energy is mapped on E = −Σ J e·e over pairs of unit vectors, so a positive J favours parallel spins.", "The Curie–Weiss temperature is much rougher than an ordering temperature, and can have the wrong sign where couplings compete.", "A coupling's neighbours are the number of such pairs that an atom of its first site has, on average.", "An element's sites are numbered as they come in the structure.", "The values leave out spin–orbit coupling.", "The remaining notes are on the crystal's structure and ground state.", "Without a U, r²SCAN can turn an insulating oxide or halide with moments into a metal.", "The magnetic orders were compared without spin–orbit coupling, which is strong on Ir, and can change which is lowest.", "r²SCAN can give a metal moments that are too large, or that the real one lacks, and can choose the wrong order."], "caution": "Some of these results are doubtful; see the notes after them.", "structure": {"cell": {"a": 5.772, "c": 28.816}, "sites": [["Ba", "6c", 0, 0, 0.1242], ["Ba", "6c", 0, 0, 0.2905], ["Mg", "3a", 0, 0, 0], ["Ir", "3b", 0, 0, 0.5], ["Ir", "6c", 0, 0, 0.4111], ["O", "18h", 0.1569, 0.8431, 0.4559], ["O", "18h", 0.1617, 0.8383, 0.6257]], "relaxed_in": "r²SCAN", "starting_structure": "a guess, made by putting other elements into another crystal's structure, and relaxing or resizing it with learned potentials"}, "values": {"neel_temperature_K": 33, "mean_field_temperature_K": 135, "curie_weiss_temperature_K": -82, "model_keeps_the_order": true, "magnon_bandwidth_meV": 27, "mean_spins_with_what_they_induce_μB": {"Ir2": 1.87}, "chief_couplings": [{"pair": "Ir2–Ir2", "distance_Å": 5.13, "neighbours": 1, "spins": "opposed", "J_meV": -28.7}, {"pair": "Ir2–Ir2", "distance_Å": 5.58, "neighbours": 3, "spins": "opposed", "J_meV": 0.29}, {"pair": "Ir2–Ir2", "distance_Å": 5.77, "neighbours": 6, "spins": "parallel", "J_meV": 0.7}, {"pair": "Ir2–Ir2", "distance_Å": 8.03, "neighbours": 3, "spins": "opposed", "J_meV": -0.29}, {"pair": "Ir2–Ir2", "distance_Å": 10.0, "neighbours": 6, "spins": "parallel", "J_meV": -0.28}, {"pair": "Ir2–Ir2", "distance_Å": 10.17, "neighbours": 6, "spins": "parallel", "J_meV": 0.5}]}, "ground_state": {"method": "r²SCAN", "program": "dft", "energy_above_hull_meV_per_atom": 0, "magnetic_order": "antiferromagnetic"}, "notes_on_the_results": {"notes": ["An oxide or a halide without a gap is often a false metal, whose couplings can be far from the real crystal's.", "In this calculation it is a metal. The moment on O2 (0.16 μB) counts as induced, and not as a spin. Induced moments are by Hirshfeld's partitioning.", "All of one atom's couplings add up to: Ir2 +34.8 meV. In such a sum each counts as positive where it favours this order. The model fades them out between 12 and 24 Å, and each sum is of the faded ones, though the chief couplings are given whole. In the model, parallel spins lie 28 meV per spin above this order, with the structure held.", "In the model this order is stable against every small turn, so no spiral, canting or other order lies lower.", "The magnons are from linear spin-wave theory without anisotropy, and long waves travel at 9.9 km/s in the fastest direction and 6.7 in the slowest. But the long waves depend too much on distant couplings for that to be given as a value. The higher magnons would be broadened by the electrons' spin flips.", "The response is on a k-mesh of 392 points, with a smearing of 0.1 eV.", "A metal's distant couplings converge slowly. In our test on 142 metals of up to 16 atoms, by the force theorem, a k-mesh 1.5 times as fine, with the couplings faded out by 36 Å, changed the mean-field temperature by a median 1%. It changed those stiffnesses and magnon speeds that we would give as values by a median 3%, and one in ten by over 14%, and it reversed the order's stability against small turns in 9 of the metals.", "The remaining notes are on the crystal's structure and ground state.", "The Ir ions lie on a symmetry axis and, by a rough count from the net moment, may have their d level partly filled. Uniform strains that split it led to no clearly lower state, but no run started from a Jahn–Teller distortion that alternates from ion to ion. So r²SCAN could have missed a gap that needs such a distortion, or an order of the orbitals or charges."]}, "run_times": {"this_property": ["r²SCAN single point with exchange couplings (20 atoms, 392 k-points, spin-polarised): 8.4 min on 8 vCPUs (Intel Xeon).", "UppASD, classical Heisenberg Monte Carlo temperature scan with the model's ground state and spin waves (2 spins and 419 couplings per cell, supercells of some thousands of spins): 3.1 min on 2 vCPUs (AMD EPYC).", "Together these used 73 vCPU-minutes."]}}